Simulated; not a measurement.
{"solid": "NiF2", "about": "A crystal that was tested as a rival to conductors in their atomic layer deposition. It may be unstable, or no solid at these temperatures. It was relaxed from 2 structures of databases, of which the lowest goes on, with no shaking. No other forms were searched, so this needn't be the lowest or the usual one.", "method": "Plane-wave PAW DFT, with no Hubbard U or spin–orbit coupling. rev-vdW-DF2 made the structures, and the other functionals are single points on those. Each energy had a search for lower electronic states, and is extrapolated to no smearing. optB88-vdW is close kin to rev-vdW-DF2, so their agreement shows little, and RPBE has no dispersion, which leaves layered and molecular crystals strained or unbound. Every functional's thermal terms come from rev-vdW-DF2's harmonic phonons (by phonopy), at a fixed volume, with no electronic, magnetic or configurational entropy. Melting, sublimation and other changes of phase are ignored.", "lab_check": "This sort of solid hasn't been checked against measurements here.", "formation_in_eV_an_atom": {"from": "solid Ni and F₂ as an ideal gas at 1 bar", "static_energy": {"rev-vdW-DF2": -1.773, "r²SCAN+rVV10": -2.31, "optB88-vdW": -1.891, "RPBE": -1.645}, "agreement_on_that": "The methods agree on the sign, and range over 0.67 eV an atom, or 35% of their mean.", "enthalpy_at_298_K": {"rev-vdW-DF2": -1.762, "r²SCAN+rVV10": -2.299, "optB88-vdW": -1.88, "RPBE": -1.634}, "free_energy_at_200_°C": {"rev-vdW-DF2": -1.5, "r²SCAN+rVV10": -2.037, "optB88-vdW": -1.617, "RPBE": -1.372}, "free_energy_at_300_°C": {"rev-vdW-DF2": -1.446, "r²SCAN+rVV10": -1.983, "optB88-vdW": -1.564, "RPBE": -1.318}, "free_energy_at_400_°C": {"rev-vdW-DF2": -1.393, "r²SCAN+rVV10": -1.93, "optB88-vdW": -1.511, "RPBE": -1.265}}, "in_rev-vdW-DF2": {"space_group": "P4_2/mnm (136)", "begun_in": "Pnnm", "volume_in_Å³_an_atom": 11.2, "shortest_distances_in_Å": {"F–F": 2.604, "F–Ni": 2.0, "Ni–Ni": 3.081}, "structure": {"cell": {"a_Å": 4.671, "b_Å": 4.671, "c_Å": 3.081, "alpha": 90.0, "beta": 90.0, "gamma": 90.0}, "fractional_positions": "Ni 0.0000 0.0000 0.0000; Ni 0.5000 0.5000 0.5000; F 0.3028 0.3029 0.0000; F 0.1972 0.8029 0.5000; F 0.6972 0.6971 0.0000; F 0.8028 0.1971 0.5000"}, "other_forms": [{"space_group": "P4_2/mnm (136)", "higher_by_eV_an_atom": 0.0}], "phonons": {"atoms_in_the_supercell": 48, "highest_in_cm⁻¹_with_no_LO–TO_splitting": 485, "zero_point_energy_in_eV_an_atom": 0.051, "entropy_at_298_K_in_J/K_a_mole_of_formula_units": 68.1}}, "Kohn–Sham_gap_in_eV_on_the_k-mesh,_which_can_miss_the_band_edges_or_a_crossing": {"rev-vdW-DF2": 1.29, "r²SCAN+rVV10": 3.18, "optB88-vdW": 1.46, "RPBE": 1.58}, "moments_in_μB": {"rev-vdW-DF2": {"largest_on_an_atom": 1.6, "net_a_formula_unit": 0.0}, "r²SCAN+rVV10": {"largest_on_an_atom": 1.74, "net_a_formula_unit": 0.0}, "optB88-vdW": {"largest_on_an_atom": 1.62, "net_a_formula_unit": 0.0}, "RPBE": {"largest_on_an_atom": 1.64, "net_a_formula_unit": 0.0}}, "doubts": ["Only collinear magnetic orders that fit this cell were searched. Without a U these functionals describe such a salt's open d shells poorly."], "run_times": ["rev-vdW-DF2 relaxation of a crystal, 4 runs (6 atoms): 5 to 10 s each on 16 vCPUs (AMD EPYC).", "rev-vdW-DF2 single point, with a search for lower electronic states, 4 runs (6 atoms): 7 to 10 s each on 16 vCPUs (AMD EPYC).", "r²SCAN+rVV10 single point, with a search for lower electronic states (6 atoms): 11 s on 16 vCPUs (AMD EPYC).", "optB88-vdW single point, with a search for lower electronic states (6 atoms): 9 s on 16 vCPUs (AMD EPYC).", "RPBE single point, with a search for lower electronic states (6 atoms): 7 s on 16 vCPUs (AMD EPYC).", "rev-vdW-DF2 forces for phonopy's finite displacements, in the DFT code (48 atoms): 50 s on 16 vCPUs (AMD EPYC)."]}